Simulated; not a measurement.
{"series": "Pairs of Ge on a site of Al with a defect between the sites in wurtzite AlN, at the charge 0", "what_changes": "the partner", "about": "These values are gathered from the members' own records, and the series may have further members that aren't given here. A pair of members is compared in the methods that have both. The methods disagree on it if two put it in opposite orders, each by more than any stated margin, and it's otherwise too close to tell if one is within that margin. Signs are counted likewise. A percentage is null where the mean size is within the margin. Agreement between methods doesn't show that they're right.", "quantities": [{"quantity": "the relaxation volume, in Å³", "methods_and_checks": ["Plane-wave PAW DFT, from supercells' stresses, with each method on its own lattice. Against measurements, and as a share of their mean size, HSE06 missed the volumes of 12 dopants in Si, Ge, GaAs and diamond by 20% on average, the pressure shifts of 16 levels in Si, Ge, GaAs and InP by 19%, and the traceless dipoles of 6 defects in Si and diamond by 26%, with every clear sign right. Most of those levels' shifts are largely the band's own. No other host was checked, and so no oxide or nitride."], "members": [{"member": "an interstitial H", "HSE06": 3.8, "DD-r²SCAN": 3.6, "r²SCAN": 4.0}, {"member": "an interstitial N", "HSE06": 10.5, "DD-r²SCAN": 10.3, "r²SCAN": 10.8}], "agreement": {"margin": 0.7, "all methods": {"on_each_member's_sign": {"agree": 2, "disagree": 0}, "on_each_pair's_order": {"agree": 1, "disagree": 0}}, "DD-r²SCAN against HSE06": {"on_each_member's_sign": {"agree": 2, "disagree": 0}, "on_each_pair's_order": {"agree": 1, "disagree": 0}, "mean_difference": -0.2, "mean_absolute_difference_as_percent_of_the_mean_size": 2.8, "mean_absolute_difference_in_changes_between_members_as_percent_of_their_mean_size": 0.0}, "r²SCAN against HSE06": {"on_each_member's_sign": {"agree": 2, "disagree": 0}, "on_each_pair's_order": {"agree": 1, "disagree": 0}, "mean_difference": 0.25, "mean_absolute_difference_as_percent_of_the_mean_size": 3.5, "mean_absolute_difference_in_changes_between_members_as_percent_of_their_mean_size": 1.5}}}]}